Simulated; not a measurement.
{"formula": "MgAu2O4", "space_group": "I4_1/a", "property": "elastic stiffness", "method": {"name": "r²SCAN, from the stresses under small strains with the atoms relaxed, at 0 K", "program": "dft", "known_error": "In our tests of r²SCAN on semiconductors and insulators without moments, the bulk modulus was typically 6% from the measured one (167 crystals), and the shear modulus 4%, mostly too high (57)."}, "notes": ["The values leave out spin–orbit coupling.", "The remaining notes are on the crystal's structure and ground state.", "In our tests on compounds of Rh, Ir, Pd, Pt or Au with oxygen or a halogen, the gap in r²SCAN was typically 30 to 50% narrower than HSE06's, which may itself be too wide.", "With spin–orbit coupling a gap in r²SCAN is usually too narrow, so it needn't be nearer the real one than the gap without."], "caution": "Some of these results are doubtful; see the notes after them.", "structure": {"origin_choice": 2, "cell": {"a": 5.697, "c": 10.212}, "sites": [["Mg", "4a", 0, 0.25, 0.125], ["Au", "8d", 0, 0, 0.5], ["O", "16f", 0.1852, 0.0607, 0.3351]], "relaxed_in": "r²SCAN", "starting_structure": "a guess, made by putting other elements into another crystal's structure, and relaxing or resizing it with learned potentials"}, "values": {"bulk_modulus_GPa": null, "shear_modulus_GPa": null, "young_modulus_GPa": null, "poisson_ratio": null, "elastically_stable": null, "elastic_constants_GPa": null, "density_g_per_cm3": 9.66}, "ground_state": {"method": "r²SCAN", "program": "dft", "energy_above_hull_meV_per_atom": 0, "magnetic_order": "none"}, "notes_on_the_results": {"notes": ["A strain of about 1% moves atoms by up to 0.27 Å, too far for the stresses to be taken as linear in it, so there are no reliable elastic constants. The crystal is very soft along that motion, or unstable. Atoms of the site Mg move furthest, one of them roughly along c, under the strain ε₃ = +1%, ε₄ = +1.5%, ε₆ = +1.5% (x along a and y in the plane of a and b).", "A linear fit to the stresses all the same gives, in GPa, C₁₁ = 225, C₁₂ = 79.0, C₁₃ = 58.9, C₃₃ = 166, C₄₄ = 50.2, C₆₆ = −51.9, C₁₆ = 45.8 (atoms relaxed under strains of about 1%, x along a and y in the plane of a and b). By those the crystal would be mechanically unstable. These numbers may be far off, and don't count as results."]}, "run_times": {"this_property": ["r²SCAN relaxation in a fixed cell for the elastic constants, 4 runs (14 atoms, 5×5×5 k-mesh): from 17 s (7 steps) to 21 s (6 steps) on 16 vCPUs (AMD EPYC), summing to 76 s."]}}